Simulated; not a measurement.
{"material": "amorphous Si₄₁Al₃₄Sc₂₅ oxide", "family": "silicate, aluminate and oxynitride glasses", "design": {"Al": 34, "Mg": 0, "Sr": 0, "La": 0, "Y": 0, "Sc": 25, "Ta": 0, "Ti": 0, "nitrogen": 0}, "nominal_atomic_percent": {"Si": 15.16, "Al": 12.57, "Sc": 9.24, "O": 63.03}, "method": "One small cell of this glass, which a learned potential quenched from the melt. r²SCAN in the DFT code relaxed the atoms without spin, in a cell whose volume the potential had set, and HSE06 was run on the result. A gap lies between a cell's highest filled and lowest empty levels at Γ, so tail and defect states count. The formation energy is from the elements' crystals and O₂ and N₂ molecules, with no correction. The quench is many orders of magnitude faster than any real melt's, and the glass has no hydrogen or pores, so a deposited film may be denser or lighter. This composition may crystallise or unmix when it is really melted.", "check_against_measurements": "None of these values has been checked against measurements.", "atoms_in_the_cell": {"Al": 9, "O": 50, "Sc": 7, "Si": 13}, "shows_crystalline_order": false, "formation_energy_ev_per_atom": -3.13, "r2scan_gap_ev": 4.508, "hse06_gap_ev": 5.687, "relaxation": {"converged": true, "steps": 8, "energy_change_ev": -0.114, "largest_force_left_ev_per_angstrom": 0.025}, "structure_from_the_learned_potential": {"cubic_cell_side_angstrom": 10.123, "positions_angstrom": {"Al": [[5.808, 1.615, 7.554], [3.834, 4.139, 7.809], [8.874, 0.136, 6.888], [4.335, 3.961, 0.864], [9.049, 1.821, 3.713], [9.136, 5.254, 10.049], [9.804, 2.353, 1.054], [1.829, 3.712, 3.259], [6.493, 8.873, 7.739]], "O": [[0.229, 9.802, 6.028], [5.325, 8.29, 1.517], [9.644, 0.825, 8.373], [0.038, 3.636, 10.045], [7.717, 3.105, 3.859], [3.458, 8.473, 9.501], [5.611, 1.808, 4.897], [6.645, 8.335, 9.391], [0.701, 8.764, 9.323], [8.447, 1.389, 5.34], [5.217, 5.145, 7.02], [0.607, 0.939, 0.703], [2.53, 3.937, 0.908], [3.045, 6.303, 7.159], [6.945, 3.05, 6.73], [6.538, 2.306, 9.081], [6.865, 6.071, 3.518], [2.931, 2.347, 3.057], [1.489, 5.451, 3.045], [8.21, 8.256, 4.154], [7.449, 4.622, 0.197], [0.267, 2.7, 2.806], [1.806, 7.979, 4.852], [2.327, 3.944, 4.987], [5.584, 2.778, 1.364], [8.328, 8.413, 7.337], [7.965, 8.721, 1.594], [7.059, 0.345, 7.172], [2.589, 9.025, 7.099], [0.33, 6.706, 6.937], [5.043, 5.039, 2.035], [6.306, 0.375, 0.729], [9.225, 5.508, 1.689], [4.099, 6.432, 4.893], [9.498, 5.989, 4.188], [2.169, 4.018, 8.356], [9.559, 0.221, 3.082], [0.131, 7.838, 2.481], [4.739, 4.331, 9.326], [3.115, 9.825, 1.65], [7.856, 6.292, 6.036], [3.178, 7.151, 1.798], [4.255, 2.562, 7.081], [5.41, 7.824, 6.841], [2.446, 0.452, 4.822], [8.487, 5.848, 8.458], [8.092, 2.216, 1.291], [2.262, 0.714, 8.89], [4.817, 0.127, 8.09], [0.886, 5.852, 9.757]], "Sc": [[1.616, 7.269, 8.458], [6.669, 4.393, 8.431], [7.025, 4.396, 2.169], [1.881, 6.071, 5.319], [1.878, 0.696, 2.706], [3.616, 2.224, 5.07], [4.749, 6.667, 2.986]], "Si": [[8.023, 6.651, 4.476], [3.334, 9.742, 8.389], [6.649, 1.915, 0.528], [1.711, 9.352, 5.673], [0.703, 0.256, 9.311], [3.684, 8.46, 1.059], [8.847, 6.867, 7.218], [6.634, 8.938, 0.724], [8.997, 8.834, 2.833], [1.545, 4.331, 9.785], [4.559, 6.533, 6.465], [7.075, 2.395, 5.252], [0.103, 6.223, 2.729]]}}, "structure_relaxed_by_dft": {"cubic_cell_side_angstrom": 10.123, "positions_angstrom": {"Al": [[5.83, 1.599, 7.57], [3.86, 4.027, 7.841], [8.88, 0.126, 6.922], [4.325, 3.922, 0.893], [9.024, 1.819, 3.697], [9.135, 5.265, 10.034], [9.833, 2.356, 1.053], [1.817, 3.706, 3.305], [6.486, 8.867, 7.748]], "O": [[0.23, 9.79, 6.07], [5.319, 8.306, 1.518], [9.637, 0.839, 8.404], [0.049, 3.638, 10.029], [7.71, 3.126, 3.852], [3.453, 8.488, 9.506], [5.618, 1.817, 4.857], [6.653, 8.315, 9.4], [0.706, 8.781, 9.314], [8.437, 1.391, 5.328], [5.125, 5.13, 7.064], [0.637, 0.938, 0.714], [2.53, 3.956, 0.869], [2.99, 6.425, 7.107], [6.923, 3.053, 6.72], [6.574, 2.319, 9.084], [6.86, 6.09, 3.485], [2.914, 2.346, 3.025], [1.483, 5.439, 3.063], [8.214, 8.254, 4.152], [7.449, 4.621, 0.195], [0.267, 2.681, 2.817], [1.793, 7.993, 4.86], [2.355, 3.925, 5.0], [5.633, 2.789, 1.393], [8.326, 8.404, 7.349], [7.966, 8.732, 1.596], [7.07, 0.338, 7.185], [2.605, 9.083, 7.1], [0.31, 6.72, 6.932], [5.025, 5.012, 2.072], [6.304, 0.384, 0.692], [9.229, 5.516, 1.673], [4.124, 6.41, 4.882], [9.486, 5.983, 4.172], [2.191, 4.045, 8.334], [9.565, 0.215, 3.09], [0.127, 7.834, 2.476], [4.761, 4.254, 9.353], [3.109, 9.815, 1.663], [7.842, 6.287, 6.017], [3.204, 7.132, 1.774], [4.263, 2.489, 7.075], [5.435, 7.79, 6.84], [2.41, 0.468, 4.805], [8.463, 5.843, 8.445], [8.121, 2.205, 1.294], [2.274, 0.739, 8.903], [4.856, 0.113, 8.136], [0.873, 5.863, 9.734]], "Sc": [[1.601, 7.307, 8.437], [6.667, 4.39, 8.448], [6.999, 4.393, 2.175], [1.872, 6.104, 5.346], [1.861, 0.698, 2.683], [3.626, 2.196, 5.062], [4.756, 6.68, 2.983]], "Si": [[8.018, 6.653, 4.46], [3.35, 9.767, 8.399], [6.683, 1.916, 0.529], [1.711, 9.37, 5.69], [0.719, 0.272, 9.306], [3.679, 8.46, 1.048], [8.828, 6.862, 7.204], [6.626, 8.939, 0.723], [9.0, 8.831, 2.835], [1.545, 4.351, 9.752], [4.526, 6.535, 6.471], [7.074, 2.4, 5.241], [0.105, 6.217, 2.726]]}}, "run_times": ["a learned potential's quench at 7 K/ps in LAMMPS, 4 melts to a run, 4 runs (403 atoms): 3,158 to 3,346 s each on 4 vCPUs (Intel Xeon).", "a learned potential's quench of 6 small cells in LAMMPS (81 atoms): 206 s on 4 vCPUs (AMD EPYC).", "r²SCAN relaxation, 6 runs (79 to 81 atoms): 28 to 59 s each on 16 vCPUs (AMD EPYC, Intel Xeon).", "r²SCAN single point, 6 runs (79 to 81 atoms): 5 to 16 s each on 16 vCPUs (AMD EPYC, Intel Xeon).", "HSE06 single point, 6 runs (79 to 81 atoms): 12 to 39 s each on 16 vCPUs (AMD EPYC, Intel Xeon)."]}